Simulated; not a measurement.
{"formula": "Ca6N2Se3", "space_group": "R-3c", "property": "dielectric response", "method": {"name": "r²SCAN perturbation theory, at 0 K", "program": "dft", "known_error": "In our tests against measurements, in r²SCAN, electronic permittivities of main-group and closed-shell compounds were typically 4% too high (65 crystals), and static ones under 20 were 4% off (85, mostly measured at room temperature)."}, "notes": ["The indices and the reflectance, at normal incidence, hold well below the gap and above the vibrations, and the polarisability is by Clausius and Mossotti's relation. A single permittivity is a mean over directions, and the single index and the reflectance follow from the mean electronic permittivity. The principal indices are listed lowest first, and the birefringence is their spread.", "Tensors have x along a and y in the plane of a and b, and a Born tensor is that of the atom at its site's listed position, with a row for each direction of the field. An element's sites are numbered in the structure's order.", "The listed frequencies are harmonic, at Γ and transverse, with each degenerate set given once. Stability away from Γ wasn't calculated.", "The remaining notes are on the crystal's structure and ground state.", "The gap in r²SCAN is typically 20 to 30% too narrow, by our tests."], "values": {"static_permittivity": 14.7, "electronic_permittivity": 5.38, "ionic_permittivity": 9.31, "refractive_index": 2.32, "principal_refractive_indices": [2.314, 2.323, 2.323], "birefringence": 0.009, "reflectance_below_the_gap": 0.158, "electronic_polarisability_Å3_per_formula_unit": 34.0, "static_permittivity_tensor": [[14.1, 0, 0], [0, 14.1, 0], [0, 0, 15.9]], "electronic_permittivity_tensor": [[5.4, 0, 0], [0, 5.4, 0], [0, 0, 5.36]], "born_charges_e": [{"site": "Ca", "mean": 2.29, "tensor": [[2.21, -0.12, 0.05], [-0.12, 2.3, -0.04], [0.05, -0.03, 2.36]]}, {"site": "N1", "mean": -3.15, "tensor": [[-2.74, 0, 0], [0, -2.74, 0], [0, 0, -3.96]]}, {"site": "N2", "mean": -3.56, "tensor": [[-3.39, -0.07, 0], [0.07, -3.39, 0], [0, 0, -3.9]]}, {"site": "Se", "mean": -2.35, "tensor": [[-2.46, 0, 0], [0, -2.49, -0.11], [0, -0.14, -2.09]]}], "infrared_active_frequencies_cm-1": [100, 105, 121, 126, 129, 138, 144, 150, 189, 220, 253, 265, 311, 339, 440, 443, 546], "permittivity_that_each_adds": [0.13, 0.01, 0.13, 1.05, 0.63, 0.73, 2.69, 0.93, 0.0, 0.0, 0.17, 0.01, 0.24, 1.5, 0.75, 0.31, 0.03], "other_optical_frequencies_cm-1": [99, 100, 102, 107, 110, 112, 114, 120, 130, 136, 137, 141, 184, 190, 203, 213, 231, 236, 267, 304, 305, 340, 350, 446, 526], "highest_polar_longitudinal_frequency_cm-1": 555}, "structure": {"cell": {"a": 11.372, "c": 12.855}, "sites": [["Ca", "36f", 0.0219, 0.1667, 0.3822], ["N", "6a", 0, 0, 0.25], ["N", "6b", 0, 0, 0], ["Se", "18e", 0.3741, 0, 0.25]], "relaxed_in": "r²SCAN", "starting_structure": "a guess, made by putting other elements into another crystal's structure, and relaxing or resizing it with learned potentials"}, "ground_state": {"method": "r²SCAN", "program": "dft", "energy_above_hull_meV_per_atom": 0, "magnetic_order": "none"}, "notes_on_the_results": {"notes": ["Of the 9.31 that the ions add to the mean permittivity, 2.69 comes from the vibration at 144 cm⁻¹ (kinetic energy 66% Ca and 33% Se), 1.50 from that at 339 cm⁻¹ (85% N and 15% Ca) and 1.05 from that at 126 cm⁻¹ (72% Se and 27% Ca). The lowest vibration that adds 0.1 or more is at 100 cm⁻¹ (68% Ca and 32% Se), and adds 0.13. The polar vibrations' mean frequency, weighted by what each adds and taken over inverse squares, is 161 cm⁻¹.", "The lowest optical vibration's kinetic energy is 50% Ca and 46% Se, and the highest one's 99% N.", "The structure's symmetry forbids piezoelectricity."]}, "run_times": {"this_property": ["r²SCAN DFPT Γ-point phonons, permittivity and Born charges with their ground state (22 atoms, 54 k-points, further k-points of its own for the field's response): 1.7 min on 16 vCPUs (AMD EPYC)."]}}